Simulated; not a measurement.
{"series": "Reactions of Mo((CH3)3CN)2Cl2 in the gas: insertion at Mo–Cl", "what_changes": "the other molecule", "about": "These values are gathered from the members' own records, and the series may have further members that aren't given here. A pair of members is compared in the methods that have both. The methods disagree on it if two put it in opposite orders, each by more than any stated margin, and it's otherwise too close to tell if one is within that margin. Signs are counted likewise. A percentage is null where the mean size is within the margin. Agreement between methods doesn't show that they're right.", "quantities": [{"quantity": "the reaction's enthalpy at 298 K, in kJ/mol", "methods_and_checks": ["Single points in def2-TZVPD in PySCF, on ωB97X-D3(BJ) structures (or in a few cases ωB97X-V's) that the learned potential OrbMol-v2 proposed, with harmonic thermal terms. Each is one reaction of free molecules in the gas, which was listed by rule, and the pair may react faster in another way. Against measurements on small molecules, ωB97M-V missed three of our five marks. Its reaction enthalpies are off by 7 kJ/mol on average (8%) in 27 cases with no transition metal, which passed, and by 20 (24%) in 14 with one, which missed. Its 16 rates of abstraction are off threefold on average, which passed. Its 12 other rates are off twentyfold, and their changes between like cases by 106%, which missed. The worst are its only two of transition metals: Ti(NMe2)4 with NH3 is ten million times too slow, for no known reason, and Fe(CO)4 with H2, which changes spin, 20,000 times too fast. Its 20 activation energies are off by 7 kJ/mol (42%), which missed. In that order CCSD(T), which lacks that Ti case, is off by 6%, 16%, elevenfold, eightfold and 21%. Four more cases have no calculated rate. Nearly all the rates are of silanes and germanes, and none is of Mo, W, Ru, Rh or Ir, nor of an exchange between centres, a silylation, an addition to an oxo or a transfer of O."], "members": [{"member": "Mo((CH3)3CN)2Cl2 + SiCl2 → Mo((CH3)3CN)2(SiCl3)Cl", "note": "Its own record has doubts.", "ωB97M-V": -155.8, "PW6B95-D3(BJ)": -158.7, "PBE0-D3(BJ)": -170.9, "r²SCAN-D4": -160.6}, {"member": "Mo((CH3)3CN)2Cl2 + SiF2 → Mo((CH3)3CN)2(SiClF2)Cl", "note": "Its own record has doubts.", "ωB97M-V": -148.1, "PW6B95-D3(BJ)": -153.4, "PBE0-D3(BJ)": -163.5, "r²SCAN-D4": -161.8}, {"member": "Mo((CH3)3CN)2Cl2 + SiH2 → Mo((CH3)3CN)2(SiH2Cl)Cl", "note": "Its own record has doubts.", "ωB97M-V": -228.1, "PW6B95-D3(BJ)": -235.0, "PBE0-D3(BJ)": -243.0, "r²SCAN-D4": -237.0}], "agreement": {"margin": 4.0, "all methods": {"on_each_member's_sign": {"agree": 3, "disagree": 0}, "on_each_pair's_order": {"agree": 2, "disagree": 0, "too_close_to_tell": 1}}, "PW6B95-D3(BJ) against ωB97M-V": {"on_each_member's_sign": {"agree": 3, "disagree": 0}, "on_each_pair's_order": {"agree": 3, "disagree": 0}, "mean_difference": -5.03, "mean_absolute_difference_as_percent_of_the_mean_size": 2.8, "mean_absolute_difference_in_changes_between_members_as_percent_of_their_mean_size": 5.0}, "PBE0-D3(BJ) against ωB97M-V": {"on_each_member's_sign": {"agree": 3, "disagree": 0}, "on_each_pair's_order": {"agree": 3, "disagree": 0}, "mean_difference": -15.1, "mean_absolute_difference_as_percent_of_the_mean_size": 8.5, "mean_absolute_difference_in_changes_between_members_as_percent_of_their_mean_size": 0.6}, "r²SCAN-D4 against ωB97M-V": {"on_each_member's_sign": {"agree": 3, "disagree": 0}, "on_each_pair's_order": {"agree": 2, "disagree": 0, "too_close_to_tell": 1}, "mean_difference": -9.13, "mean_absolute_difference_as_percent_of_the_mean_size": 5.2, "mean_absolute_difference_in_changes_between_members_as_percent_of_their_mean_size": 11.1}}}]}